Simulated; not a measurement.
{"formula": "KBa4As3O", "space_group": "I4/mcm", "property": "band gap", "method": {"name": "HSE06, without phonons or spin–orbit coupling, but for the values that name the coupling", "program": "dft", "known_error": "In our tests on 150 semiconductors to which it gave 1 to 4 eV, HSE06 missed the measured gap by 0.3 eV on average, and was up to about 1 eV too narrow in ionic ones."}, "notes": ["HSE06's band edges were sought on its k-mesh, at points where the ground state's bands lie at or near their edges, and where its own levels pointed to a narrower gap. So a place that symmetry doesn't fix is usually taken from those bands, and is only rough.", "Coordinates of k are in the reciprocal axes of the conventional cell."], "values": {"band_gap_eV": 1.9, "gap_type": "indirect", "valence_top_at": "zone-boundary point k = (0.5, 0.5, 0)", "conduction_bottom_at": "near k = (0.29, 0.28, 0.01)", "least_direct_gap_eV": 1.98, "least_direct_gap_at": "near k = (0.3, 0.3, 0)", "band_gap_with_spin_orbit_eV": 1.9}, "structure": {"cell": {"a": 8.364, "c": 15.903}, "sites": [["K", "4c", 0, 0, 0], ["Ba", "16l", 0.1665, 0.6665, 0.1508], ["As", "4a", 0, 0, 0.25], ["As", "8h", 0.3935, 0.8935, 0], ["O", "4b", 0, 0.5, 0.25]], "relaxed_in": "r²SCAN+rVV10", "starting_structure": "a guess, made by putting other elements into another crystal's structure, and relaxing or resizing it with learned potentials"}, "ground_state": {"method": "r²SCAN+rVV10", "program": "dft", "energy_above_hull_meV_per_atom": 0, "band_gap_eV": 1.46, "magnetic_order": "none"}, "notes_on_the_results": {"notes": ["At their nearest, the two edges' k-points lie 0.23 Å⁻¹ apart.", "Spin–orbit coupling doesn't change the gap in r²SCAN on this structure, and so is taken not to change HSE06's."]}, "run_times": {"this_property": ["HSE06 single point with band energies (18 atoms, 32 k-points, bands at 6 k-points): 80 s on 16 vCPUs (Intel Xeon).", "r²SCAN single point, 2 runs (18 atoms): 17 s (75 k-points) and 21 s (16 k-points) on 4 vCPUs (Intel Xeon).", "r²SCAN single point with band energies, 2 runs (18 atoms, 16 k-points): 8 s (bands at 38 k-points) and 15 s (bands at 43 k-points) on 16 vCPUs.", "r²SCAN single point with band energies, 2 runs (18 atoms, 16 k-points, bands at 15 k-points): 23 to 62 s each on 4 vCPUs (Intel Xeon).", "r²SCAN+SOC single point with band energies (18 atoms, 16 k-points, with a search for the band edges over many further k-points): 29 s on 16 vCPUs (Intel Xeon).", "Together these used 43 vCPU-minutes.", "Of these, the runs added for a study of the band edges with spin–orbit coupling (methods run: r²SCAN, r²SCAN+SOC) used 22 vCPU-minutes.", "A calculation may also rest on runs that weren't added for it."]}}